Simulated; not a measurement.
{"material": "Fm-3m GeTe(100) on Cmcm SnSe(010)", "family": "junctions of semiconductors and insulators", "design": {"substrate": "SnSe Cmcm", "film": "GeTe Fm-3m", "fit": 1}, "method": "One abrupt interface between two stoichiometric slabs in vacuum, at 0 K, with the film strained to the substrate. Indices are on the axes of each space group's standard setting. Each crystal was relaxed beforehand in r²SCAN+rVV10 in VASP. The learned potential PET-MAD ranked its faces and endings, and with D3 chose the arrangement, and but for magnetic metals and some other magnets set the film's thinning and inner displacements and each slab's far face, which DFT holds as they are. r²SCAN+rVV10 in our DFT code (PAW, 480 eV, dipole correction) relaxed up to 6 Å on each side of the interface, and the same atoms of each slab alone, for up to three pairs of endings. The values are those of the pair with the highest work of separation less the cost of its two cuts, which is the potential's less what the bare slabs gain in DFT. Band edges are those of the unstrained bulk crystals in HSE06, plus any spin–orbit shift from r²SCAN in VASP, lined up by the atoms' potentials in each slab's middle, and followed to the interface along any field there.", "check_against_measurements": {"summary": "The valence offsets were compared with published measurements on 103 pairs, whatever face was measured, and the conduction offsets on 40, many of them derived from measured gaps. They were 0.91 and 0.93 eV off (root mean square). Half of the valence offsets were within 0.38 eV, but 19 missed by over 1 eV, and the worst by 3.9 eV. Sorted afterwards, those with a face that is said to be made neutral by a partly filled plane, or with a warning of a field, did no better than predicting no change, and those with a gap of over 6 eV were about 1.2 eV off. The work and the dipole are unchecked. About a fifth of the library was added after this comparison: most of its magnets, ordered alloys and semimetals, every crystal of over 24 atoms, and those with Pr, Nd or a noble gas.", "properties": {"valence offset": {"bar": "missed, with a mean error in a change of 0.92 eV, against a bar of 0.35 and 1.76 for predicting no change", "least_change_taken_as_resolved": "0.95 eV"}, "conduction offset": {"bar": "missed, with a mean error in a change of 0.70 eV, against a bar of 0.35 and 1.42 for predicting no change", "least_change_taken_as_resolved": "0.95 eV"}}}, "known_limit": "Our DFT code often warns that a k-mesh, which is shifted off Γ, lacks the crystal's symmetry. For 107 bulk crystals with that warning, the HSE06 gaps were within 0.1 eV of VASP's. Its effect on the slabs is untested.", "warnings": ["Spin–orbit coupling may close or invert GeTe's gap, which these edges don't allow for, so they may be out by a few tenths of an eV.", "Nothing tests how far the two crystals would react in time, or whether this interface could be grown. Other faces, endings or oxygen contents can give very different values."], "caution": "Some of these results are doubtful; see the notes after them.", "substrate": {"formula": "SnSe", "space_group": "Cmcm", "lattice_lengths_A": [4.255, 11.738, 4.228], "face": "(010)", "cells_in_the_ending": 1, "outer_planes_before_relaxing": "SnSe, SnSe at 2.8 Å", "on_the_relaxed_bare_face": "each element's outermost atom lies at a depth of 0.0 Å for Sn and 0.3 Å for Se", "hse06_gap_eV": 0.49, "r2scan_rvv10_gap_without_spin_orbit_coupling_eV": 0.32, "spin_orbit_coupling_included": true, "bare_ionisation_energy_eV": 4.44, "bare_electron_affinity_eV": 3.95}, "film": {"formula": "GeTe", "space_group": "Fm-3m", "lattice_lengths_A": [5.945, 5.945, 5.945], "face": "(100)", "cells_in_the_ending": 1, "outer_planes_before_relaxing": "GeTe, GeTe at 3.0 Å", "on_the_relaxed_bare_face": "each element's outermost atom lies at a depth of 0.0 Å for Te and 0.2 Å for Ge", "note": "The lattice lengths are the unstrained crystal's, and the bare levels the strained film's.", "hse06_gap_eV": 0.28, "r2scan_rvv10_gap_without_spin_orbit_coupling_eV": 0.12, "spin_orbit_coupling_included": true, "bare_ionisation_energy_eV": 4.31, "bare_electron_affinity_eV": 4.03}, "fit": "1 cell of GeTe(100) on 1 of SnSe(010), with [01-1] along [001], in 18.0 Å² and 32 atoms; the film is strained by +1.2% and +0.6% in the plane and +0.1% along its normal", "values": {"valence_offset_eV": 0.49, "conduction_offset_eV": 0.28, "work_of_separation_J_per_m2": 0.49, "shortest_distance_across_A": 3.22, "interface_dipole_eV": 0.36, "alignment": "staggered (type II), with the lower conduction edge in SnSe and the higher valence edge in GeTe"}, "standard_errors": {"valence_offset_eV": 0.2, "conduction_offset_eV": 0.2, "interface_dipole_eV": 0.2}, "definitions": {"valence_offset_eV": "The film's valence edge less the substrate's.", "conduction_offset_eV": "The film's conduction edge less the substrate's.", "work_of_separation_J_per_m2": "The energy to part the interface into two relaxed slabs, with the film still strained.", "shortest_distance_across_A": "The shortest distance between an atom of the substrate and one of the film.", "interface_dipole_eV": "How far joining raises the film's levels against the substrate's, from where a common vacuum level puts them.", "standard_errors": "Rough allowances for tied endings, a field in a slab, charge in r²SCAN's bands or a semimetal's gap on the k-mesh. They aren't statistical, and leave out the method's own error."}, "search": ["the learned potential PET-MAD, with D3's dispersion, relaxed 32 placings, and has a work of separation of 0.46 J/m² for this one", "SnSe ends, before relaxing and in one cell of its face, in SnSe, SnSe at 2.8 Å", "GeTe ends, before relaxing and in one cell of its face, in GeTe, GeTe at 3.0 Å"], "other_endings": [], "bonding": "shortest distance across 3.22 Å (Ge–Sn, the film's atom first); contacts within 1.17 times their covalent radii and 0.7 Å of both atoms' shortest: none", "structure": {"cell_A": [[4.228, 0.0, 0.0], [0.0, 4.255, 0.0], [0.0, 0.0, 60.48]], "symbols": "Sn Se Se Sn Sn Se Se Sn Sn Se Se Sn Sn Se Se Sn Ge Te Ge Te Ge Te Ge Te Ge Te Ge Te Ge Te Ge Te", "substrate_atoms": 16, "positions_from_the_learned_potential_A": [[0.92, 4.09, 7.86], [3.19, 2.06, 8.11], [1.07, 4.18, 10.56], [3.02, 1.94, 10.81], [1.06, 2.13, 13.8], [3.17, 0.0, 14.05], [1.06, 2.13, 16.51], [3.17, 0.0, 16.75], [1.06, 0.0, 19.67], [3.17, 2.13, 19.92], [1.06, 0.0, 22.38], [3.17, 2.13, 22.62], [1.05, 2.45, 25.53], [3.16, 0.06, 25.88], [1.05, 2.21, 28.25], [3.16, 0.37, 28.59], [1.03, 2.99, 52.45], [3.14, 0.55, 52.62], [3.14, 0.8, 49.79], [1.03, 2.7, 49.68], [1.03, 2.82, 46.63], [3.14, 0.69, 46.63], [3.14, 0.69, 43.65], [1.03, 2.82, 43.65], [1.03, 2.82, 40.67], [3.14, 0.69, 40.67], [3.14, 0.69, 37.7], [1.03, 2.82, 37.7], [1.03, 2.71, 34.58], [3.14, 0.81, 34.64], [3.15, 0.42, 31.75], [1.03, 2.87, 31.77]], "relaxed_positions_A": [[0.92, 4.09, 7.86], [3.19, 2.06, 8.11], [1.07, 4.18, 10.56], [3.02, 1.94, 10.81], [1.06, 2.13, 13.8], [3.17, 0.0, 14.05], [1.06, 2.13, 16.51], [3.17, 0.0, 16.75], [1.06, 0.0, 19.67], [3.17, 2.13, 19.92], [1.06, 0.0, 22.38], [3.17, 2.13, 22.62], [1.05, 2.39, 25.51], [3.17, 0.01, 25.91], [1.05, 2.15, 28.21], [3.16, 0.31, 28.61], [1.03, 3.11, 52.41], [3.15, 0.68, 52.58], [3.15, 0.92, 49.75], [1.04, 2.82, 49.64], [1.03, 2.94, 46.59], [3.15, 0.81, 46.59], [3.15, 0.81, 43.61], [1.03, 2.94, 43.61], [1.03, 2.94, 40.64], [3.15, 0.81, 40.64], [3.15, 0.81, 37.66], [1.03, 2.94, 37.66], [1.03, 2.73, 34.57], [3.15, 0.8, 34.65], [3.15, 0.48, 31.83], [1.04, 2.9, 31.74]], "largest_force_eV_per_A": 0.009}, "notes_on_the_results": {"warnings": ["In r²SCAN's narrower gaps the two crystals' bands overlap, so charge that passes between them may make the offsets too small."]}, "run_times": ["structure search with the learned potential PET-MAD and D3 (32 atoms): 86 s on 16 vCPUs (AMD EPYC).", "r²SCAN+rVV10 potentials and edges of a bulk crystal in our DFT code, 2 runs (2 to 4 atoms): 3 to 6 s each on 16 vCPUs (AMD EPYC).", "HSE06 band edges of a bulk crystal in our DFT code, 2 runs (2 to 4 atoms): 5 to 9 s each on 16 vCPUs (AMD EPYC).", "r²SCAN+rVV10 relaxation of a slab in our DFT code, 3 runs (16 to 32 atoms): 22 to 63 s each on 16 vCPUs (AMD EPYC, Intel Xeon).", "r²SCAN+rVV10 single point of a slab in our DFT code, 3 runs (16 to 32 atoms): 11 to 35 s each on 16 vCPUs (AMD EPYC)."]}